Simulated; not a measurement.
{"material": "P4/nmm LaOBr(001) on F-43m CdS(100)", "family": "junctions of semiconductors and insulators", "design": {"substrate": "CdS F-43m", "film": "LaOBr", "fit": 1}, "method": "One abrupt interface between two stoichiometric slabs in vacuum, at 0 K, with the film strained to the substrate. Each crystal was relaxed beforehand in r²SCAN+rVV10 in VASP. The learned potential PET-MAD ranked its faces and endings, and with D3 chose the arrangement, and but for a ferromagnet set the film's thinning and inner displacements and each slab's far face, which DFT holds as they are. r²SCAN+rVV10 in our DFT code (PAW, 480 eV, dipole correction) relaxed up to 6 Å on each side of the interface, and the same atoms of each slab alone, for up to three pairs of endings. The values are those of the pair with the highest work of separation less what its two cuts cost in the potential. Band edges are those of the unstrained bulk crystals in HSE06, plus any spin–orbit shift from r²SCAN in VASP, lined up by the atoms' potentials in each slab's middle, and followed to the interface along any field there.", "check_against_measurements": {"summary": "The valence offsets were compared with published measurements on 103 pairs, whatever face was measured, and the conduction offsets on 40, many of them derived from measured gaps. They were 0.91 and 0.93 eV off (root mean square). Half of the valence offsets were within 0.38 eV, but 19 missed by over 1 eV, and the worst by 3.9 eV. Sorted afterwards, those with a face that is said to be made neutral by a partly filled plane, or with a warning of a field, did no better than predicting no change, and those with a gap of over 6 eV were about 1.2 eV off. The work and the dipole are unchecked. About a fifth of the library was added after this comparison: most of its magnets, ordered alloys and semimetals, every crystal of over 24 atoms, and those with Pr, Nd or a noble gas.", "properties": {"valence offset": {"bar": "missed, with a mean error in a change of 0.92 eV, against a bar of 0.35 and 1.76 for predicting no change", "least_change_taken_as_resolved": "0.95 eV"}, "conduction offset": {"bar": "missed, with a mean error in a change of 0.70 eV, against a bar of 0.35 and 1.42 for predicting no change", "least_change_taken_as_resolved": "0.95 eV"}}}, "known_limit": "Where a line on other endings gives only their values, their warnings weren't printed. Such an ending may have a field, charge in its bands, next to no gap or rearranged atoms, as about half of those in a test of junctions did. Our DFT code often warns that a k-mesh, which is shifted off Γ, lacks the crystal's symmetry. For 107 bulk crystals with that warning, the HSE06 gaps were within 0.1 eV of VASP's. Its effect on the slabs is untested.", "warnings": ["CdS's bare levels, and so the dipole, are those of its partly filled plane, and may be far from a real surface's.", "Nothing tests whether the two crystals would react, or whether this interface could be grown. Other faces, endings or oxygen contents can give very different values."], "caution": "Some of these results are doubtful; see the notes after them.", "substrate": {"formula": "CdS", "space_group": "F-43m", "lattice_lengths_A": [5.862, 5.862, 5.862], "face": "(100)", "cells_in_the_ending": 2, "outer_planes_before_relaxing": "Cd, S₂ at 1.5 Å, Cd₂ at 2.9 Å", "hse06_gap_eV": 2.11, "spin_orbit_coupling_included": true, "bare_ionisation_energy_eV": 6.21, "bare_electron_affinity_eV": 4.1}, "film": {"formula": "LaOBr", "space_group": "P4/nmm", "lattice_lengths_A": [4.143, 4.143, 7.401], "face": "(001)", "cells_in_the_ending": 1, "outer_planes_before_relaxing": "Br, La at 1.5 Å, O₂ at 2.7 Å", "hse06_gap_eV": 5.02, "spin_orbit_coupling_included": true, "bare_ionisation_energy_eV": 7.67, "bare_electron_affinity_eV": 2.65}, "fit": "2 cells of LaOBr(001) on 2 of CdS(100), with [1-10] along [001], in 34.4 Å² and 68 atoms; the film is strained by +0.0% and +0.0% in the plane and +0.2% along its normal", "values": {"valence_offset_eV": -1.39, "conduction_offset_eV": 1.52, "work_of_separation_J_per_m2": 0.47, "shortest_distance_across_A": 2.98, "interface_dipole_eV": 0.06, "alignment": "straddling (type I), with the lower conduction edge in CdS and the higher valence edge in CdS"}, "standard_errors": {}, "definitions": {"valence_offset_eV": "The film's valence edge less the substrate's.", "conduction_offset_eV": "The film's conduction edge less the substrate's.", "work_of_separation_J_per_m2": "The energy to part the interface into two relaxed slabs, with the film still strained.", "shortest_distance_across_A": "The shortest distance between an atom of the substrate and one of the film.", "interface_dipole_eV": "How far joining raises the film's levels against the substrate's, from where a common vacuum level puts them."}, "search": ["the learned potential PET-MAD, with D3's dispersion, relaxed 32 placings of 2 pairs of endings, and has a work of separation of 0.49 J/m² for this one", "CdS(100) is made neutral by a partly filled outer plane, and ends, before relaxing and in 2 cells of its face, in Cd, S₂ at 1.5 Å, Cd₂ at 2.9 Å", "LaOBr ends, before relaxing and in one cell of its face, in Br, La at 1.5 Å, O₂ at 2.7 Å"], "other_endings": ["in the same DFT with CdS ending in S, Cd₂ at 1.5 Å, S₂ at 2.9 Å, which ranks 0.43 J/m² behind: valence offset −0.72 eV, conduction offset +2.19 eV, dipole −0.88 eV and work of separation 0.34 J/m²"], "bonding": "shortest distance across 2.98 Å (Br–Cd, the film's atom first); contacts within 1.17 times their covalent radii and 0.7 Å of both atoms' shortest: Br–Cd 5.8 per nm² at 2.98–2.99 Å", "structure": {"cell_A": [[4.145, 4.145, 0.0], [-4.145, 4.145, 0.0], [0.0, 0.0, 57.6]], "symbols": "Cd S S Cd Cd S S Cd Cd S S Cd Cd S S Cd Cd S S Cd Cd S S Cd Cd S S Cd Cd S S Cd Br La O O La Br Br La O O La Br Br La O O La Br Br La O O La Br Br La O O La Br Br La O O La Br", "substrate_atoms": 32, "positions_from_the_learned_potential_A": [[0.0, 8.28, 7.08], [1.82, 4.14, 7.29], [-1.82, 4.14, 7.28], [-2.07, 6.21, 8.77], [2.07, 6.22, 8.78], [0.0, 2.06, 10.26], [-0.0, 6.23, 10.26], [-0.0, 0.0, 11.71], [-0.0, 4.15, 11.71], [2.07, 4.15, 13.17], [-2.07, 4.15, 13.17], [-2.07, 6.22, 14.64], [-2.07, 2.07, 14.64], [-0.0, 2.07, 16.11], [-0.0, 6.22, 16.11], [-4.15, 4.15, 17.57], [0.0, 4.15, 17.57], [2.07, 4.15, 19.04], [-2.07, 4.15, 19.04], [2.07, 2.07, 20.5], [-2.07, 2.07, 20.5], [-0.0, 2.07, 21.97], [-0.0, 6.22, 21.97], [-4.15, 4.15, 23.43], [0.0, 4.15, 23.43], [2.06, 4.14, 24.88], [-2.06, 4.14, 24.88], [-2.08, 6.21, 26.36], [2.07, 6.21, 26.36], [0.0, 1.8, 27.83], [-0.0, 6.49, 27.83], [-0.01, 4.15, 28.03], [-0.0, 2.07, 50.52], [2.07, 4.14, 48.93], [0.0, 4.14, 47.73], [-2.07, 6.22, 47.73], [-0.0, 2.07, 46.53], [2.07, 4.14, 45.04], [-0.0, 2.07, 43.01], [2.07, 4.14, 41.51], [-0.0, 4.14, 40.32], [2.07, 2.07, 40.32], [-0.0, 2.07, 39.12], [2.07, 4.14, 37.62], [-0.0, 2.07, 35.59], [2.07, 4.15, 34.1], [0.0, 4.15, 32.91], [-2.07, 6.22, 32.9], [-0.0, 2.07, 31.7], [2.05, 4.15, 30.22], [-0.0, 6.22, 50.52], [-2.07, 4.14, 48.93], [-4.14, 4.14, 47.73], [-2.07, 2.07, 47.73], [-0.0, 6.22, 46.53], [-2.07, 4.14, 45.04], [-0.0, 6.22, 43.01], [-2.07, 4.14, 41.51], [-0.0, 8.29, 40.32], [2.07, 6.22, 40.32], [-0.0, 6.22, 39.12], [-2.07, 4.14, 37.62], [-0.0, 6.22, 35.59], [-2.07, 4.15, 34.1], [-4.14, 4.14, 32.89], [-2.07, 2.07, 32.9], [-0.0, 6.22, 31.7], [-2.05, 4.15, 30.22]], "relaxed_positions_A": [[0.0, 8.28, 7.08], [1.82, 4.14, 7.29], [-1.82, 4.14, 7.28], [-2.07, 6.21, 8.77], [2.07, 6.22, 8.78], [0.0, 2.06, 10.26], [-0.0, 6.23, 10.26], [0.0, 0.0, 11.71], [0.0, 4.15, 11.71], [2.07, 4.15, 13.17], [-2.07, 4.15, 13.17], [-2.07, 6.22, 14.64], [-2.07, 2.07, 14.64], [0.0, 2.07, 16.11], [0.0, 6.22, 16.11], [-4.15, 4.15, 17.57], [0.0, 4.15, 17.57], [2.07, 4.15, 19.04], [-2.07, 4.15, 19.04], [2.07, 2.07, 20.5], [-2.07, 2.07, 20.5], [0.0, 2.07, 21.97], [0.0, 6.22, 21.97], [-4.15, 4.15, 23.43], [0.0, 4.15, 23.43], [2.06, 4.14, 24.89], [-2.06, 4.14, 24.89], [-2.07, 6.22, 26.37], [2.07, 6.22, 26.37], [-0.0, 1.79, 27.84], [-0.0, 6.49, 27.84], [-0.0, 4.14, 28.05], [-0.0, 2.07, 50.52], [2.07, 4.14, 48.93], [0.0, 4.15, 47.73], [-2.07, 6.22, 47.73], [-0.0, 2.07, 46.53], [2.07, 4.14, 45.04], [-0.0, 2.07, 43.0], [2.07, 4.14, 41.51], [-0.0, 4.14, 40.31], [2.07, 2.07, 40.31], [-0.0, 2.07, 39.12], [2.07, 4.14, 37.62], [-0.0, 2.07, 35.59], [2.07, 4.15, 34.09], [-0.0, 4.15, 32.91], [-2.07, 6.22, 32.9], [-0.0, 2.07, 31.7], [2.05, 4.15, 30.22], [-0.0, 6.22, 50.52], [-2.07, 4.14, 48.93], [-4.14, 4.15, 47.73], [-2.07, 2.07, 47.73], [-0.0, 6.22, 46.53], [-2.07, 4.14, 45.04], [-0.0, 6.22, 43.0], [-2.07, 4.14, 41.51], [-0.0, 8.29, 40.31], [2.07, 6.22, 40.31], [-0.0, 6.22, 39.12], [-2.07, 4.14, 37.62], [-0.0, 6.22, 35.59], [-2.07, 4.15, 34.09], [-4.15, 4.15, 32.89], [-2.07, 2.07, 32.9], [-0.0, 6.22, 31.7], [-2.05, 4.15, 30.22]], "largest_force_eV_per_A": 0.019}, "notes_on_the_results": {"warnings": ["The interface has rearranged, moving an atom of Cd in CdS by 1.2 Å. The work includes that, and another search could end elsewhere."]}, "run_times": ["structure search with the learned potential PET-MAD and D3 (68 atoms): 94 s on 16 vCPUs (AMD EPYC).", "r²SCAN+rVV10 potentials and edges of a bulk crystal in our DFT code, 2 runs (2 to 6 atoms): 13 to 14 s each on 16 vCPUs (Intel Xeon).", "HSE06 band edges of a bulk crystal in our DFT code, 2 runs (2 to 6 atoms): 6 to 7 s each on 16 vCPUs (AMD EPYC, Intel Xeon).", "r²SCAN+rVV10 relaxation of a slab in our DFT code, 5 runs (32 to 68 atoms): 48 to 264 s each on 16 vCPUs (AMD EPYC, Intel Xeon).", "r²SCAN+rVV10 single point of a slab in our DFT code, 5 runs (32 to 68 atoms): 18 to 63 s each on 16 vCPUs (AMD EPYC)."]}